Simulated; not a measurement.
{"material": "R-3m KNdTe₂(10-14) on I-42d AgGaSe₂(110)", "family": "junctions of semiconductors and insulators", "design": {"substrate": "AgGaSe2", "film": "KNdTe2", "fit": 1}, "method": "One abrupt interface between two stoichiometric slabs in vacuum, at 0 K, with the film strained to the substrate. Indices are on the axes of each space group's standard setting. Each crystal was relaxed beforehand in r²SCAN+rVV10 in VASP. The learned potential PET-MAD ranked its faces and endings, and with D3 chose the arrangement, and but for magnetic metals and some other magnets set the film's thinning and inner displacements and each slab's far face, which DFT holds as they are. r²SCAN+rVV10 in our DFT code (PAW, 480 eV, dipole correction) relaxed up to 6 Å on each side of the interface, and the same atoms of each slab alone, for up to three pairs of endings. The values are those of the pair with the highest work of separation less the cost of its two cuts, which is the potential's less what the bare slabs gain in DFT. Band edges are those of the unstrained bulk crystals in HSE06, plus any spin–orbit shift from r²SCAN in VASP, lined up by the atoms' potentials in each slab's middle, and followed to the interface along any field there.", "check_against_measurements": {"summary": "The valence offsets were compared with published measurements on 103 pairs, whatever face was measured, and the conduction offsets on 40, many of them derived from measured gaps. They were 0.91 and 0.93 eV off (root mean square). Half of the valence offsets were within 0.38 eV, but 19 missed by over 1 eV, and the worst by 3.9 eV. Sorted afterwards, those with a face that is said to be made neutral by a partly filled plane, or with a warning of a field, did no better than predicting no change, and those with a gap of over 6 eV were about 1.2 eV off. The work and the dipole are unchecked. About a fifth of the library was added after this comparison: most of its magnets, ordered alloys and semimetals, every crystal of over 24 atoms, and those with Pr, Nd or a noble gas.", "properties": {"valence offset": {"bar": "missed, with a mean error in a change of 0.92 eV, against a bar of 0.35 and 1.76 for predicting no change", "least_change_taken_as_resolved": "0.95 eV"}, "conduction offset": {"bar": "missed, with a mean error in a change of 0.70 eV, against a bar of 0.35 and 1.42 for predicting no change", "least_change_taken_as_resolved": "0.95 eV"}}}, "known_limit": "Our DFT code often warns that a k-mesh, which is shifted off Γ, lacks the crystal's symmetry. For 107 bulk crystals with that warning, the HSE06 gaps were within 0.1 eV of VASP's. Its effect on the slabs is untested.", "warnings": ["The 4f electrons of Nd are held in the core, as for a trivalent atom, by pslibrary's PAW files with an added f projector that was set by agreement with VASP.", "In real KNdTe₂, 4f levels can lie inside this gap, which may then be narrower, and neither code has them.", "Nothing tests how far the two crystals would react in time, or whether this interface could be grown. Other faces, endings or oxygen contents can give very different values."], "substrate": {"formula": "AgGaSe2", "space_group": "I-42d", "lattice_lengths_A": [5.982, 5.982, 10.955], "face": "(110)", "cells_in_the_ending": 1, "outer_planes_before_relaxing": "AgGaSe₂, AgGaSe₂ at 2.2 Å", "on_the_relaxed_bare_face": "each element's outermost atom lies at a depth of 0.0 Å for Se, 1.1 Å for Ag and 1.1 Å for Ga", "hse06_gap_eV": 1.39, "r2scan_rvv10_gap_without_spin_orbit_coupling_eV": 0.83, "spin_orbit_coupling_included": true, "bare_ionisation_energy_eV": 5.96, "bare_electron_affinity_eV": 4.58}, "film": {"formula": "KNdTe2", "space_group": "R-3m", "lattice_lengths_A": [4.596, 4.596, 24.346], "face": "(10-14)", "cells_in_the_ending": 1, "outer_planes_before_relaxing": "KNdTe₂, KNdTe₂ at 3.5 Å", "on_the_relaxed_bare_face": "each element's outermost atom lies at a depth of 0.0 Å for Te, 0.1 Å for K and 0.4 Å for Nd", "note": "The lattice lengths are the unstrained crystal's, and the bare levels the strained film's.", "hse06_gap_eV": 1.59, "r2scan_rvv10_gap_without_spin_orbit_coupling_eV": 1.52, "spin_orbit_coupling_included": true, "bare_ionisation_energy_eV": 4.71, "bare_electron_affinity_eV": 3.12}, "fit": "3 cells of KNdTe₂(10-14) on 3 of AgGaSe₂(110), with [12-3-1] along [001], in 139.0 Å² and 216 atoms; the film is strained by +4.2% and −0.2% in the plane and −0.5% along its normal", "values": {"valence_offset_eV": 0.56, "conduction_offset_eV": 0.76, "work_of_separation_J_per_m2": 0.44, "shortest_distance_across_A": 2.63, "interface_dipole_eV": -0.7, "alignment": "staggered (type II), with the lower conduction edge in AgGaSe₂ and the higher valence edge in KNdTe₂"}, "standard_errors": {}, "definitions": {"valence_offset_eV": "The film's valence edge less the substrate's.", "conduction_offset_eV": "The film's conduction edge less the substrate's.", "work_of_separation_J_per_m2": "The energy to part the interface into two relaxed slabs, with the film still strained.", "shortest_distance_across_A": "The shortest distance between an atom of the substrate and one of the film.", "interface_dipole_eV": "How far joining raises the film's levels against the substrate's, from where a common vacuum level puts them."}, "search": ["the learned potential PET-MAD, with D3's dispersion, relaxed 32 placings, and has a work of separation of 0.44 J/m² for this one", "AgGaSe₂ ends, before relaxing and in one cell of its face, in AgGaSe₂, AgGaSe₂ at 2.2 Å", "KNdTe₂ ends, before relaxing and in one cell of its face, in KNdTe₂, KNdTe₂ at 3.5 Å", "the potential has no spin, and was given La in place of Nd"], "other_endings": [], "bonding": "shortest distance across 2.63 Å (Te–Ga, the film's atom first); contacts within 1.17 times their covalent radii and 0.7 Å of both atoms' shortest: Te–Ga 0.7 per nm² at 2.63 Å, Te–Ag 1.4 per nm² at 2.76–2.85 Å, Nd–Se 2.2 per nm² at 3.07–3.10 Å, K–Se 2.2 per nm² at 3.40–3.62 Å, K–Ag 1.4 per nm² at 3.54–3.93 Å, K–Ga 0.7 per nm² at 3.76 Å", "structure": {"cell_A": [[-8.671, 6.695, 0.0], [-3.42, -13.391, 0.0], [0.0, 0.0, 60.48]], "symbols": "Se Ag Ga Se Se Ag Ga Se Se Ag Ga Se Se Ag Ga Se Se Ag Ga Se Se Ag Ga Se Se Ag Ga Se Se Ag Ga Se Se Ag Ga Se Se Ag Ga Se Se Ag Ga Se Se Ag Ga Se Se Ag Ga Se Se Ag Ga Se Se Ag Ga Se Se Ag Ga Se Se Ag Ga Se Se Ag Ga Se Se Ag Ga Se Se Ag Ga Se Se Ag Ga Se Se Ag Ga Se Se Ag Ga Se Se Ag Ga Se Se Ag Ga Se Se Ag Ga Se Se Ag Ga Se Se Ag Ga Se Se Ag Ga Se Se Ag Ga Se Se Ag Ga Se Se Ag Ga Se Se Ag Ga Se Te K Nd Te Te K Nd Te Te K Nd Te Te K Nd Te Te K Nd Te Te K Nd Te Te K Nd Te Te K Nd Te Te K Nd Te Te K Nd Te Te K Nd Te Te K Nd Te Te K Nd Te Te K Nd Te Te K Nd Te Te K Nd Te Te K Nd Te Te K Nd Te Te K Nd Te Te K Nd Te Te K Nd Te", "substrate_atoms": 132, "positions_from_the_learned_potential_A": [[-2.28, -0.67, 7.81], [-2.85, -2.92, 8.91], [-7.39, 0.19, 8.92], [-5.17, -4.2, 8.47], [-5.82, -0.86, 10.37], [-10.09, -0.15, 10.22], [-7.82, 3.42, 10.48], [-1.4, -4.16, 10.67], [-4.9, -4.05, 12.47], [-6.94, 0.01, 12.61], [-2.59, -3.36, 12.6], [-2.48, -0.94, 12.69], [-1.58, -4.29, 14.58], [-7.8, 3.35, 14.71], [-1.71, -6.7, 14.71], [-5.76, -0.73, 14.84], [-2.3, -0.73, 16.7], [-2.58, -3.35, 16.83], [-6.92, 0.0, 16.83], [-5.04, -4.29, 16.96], [-5.92, -0.94, 18.81], [-1.71, -6.7, 18.94], [-7.8, 3.35, 18.94], [-1.42, -4.08, 19.07], [-4.88, -4.08, 20.92], [-6.92, 0.0, 21.06], [-2.58, -3.35, 21.06], [-2.46, -0.94, 21.19], [-1.58, -4.29, 23.04], [-7.8, 3.35, 23.17], [-1.71, -6.7, 23.17], [-5.76, -0.73, 23.3], [-2.17, -0.88, 25.03], [-2.4, -3.52, 25.48], [-6.96, -0.02, 25.28], [-4.94, -4.25, 25.39], [-5.99, -0.95, 27.28], [-10.34, -0.06, 27.59], [-7.91, 3.28, 27.47], [-1.51, -4.05, 27.92], [-4.88, -4.04, 29.4], [-4.86, -6.77, 29.77], [-2.75, -2.84, 29.72], [-2.99, -0.48, 29.59], [-7.45, -7.36, 7.81], [-8.02, -9.61, 8.91], [-0.47, 0.19, 8.92], [-6.92, 2.49, 8.47], [-7.57, 5.83, 10.37], [-3.17, -0.15, 10.22], [-4.32, -9.97, 10.48], [-6.57, -10.86, 10.67], [-6.65, 2.64, 12.47], [-3.44, -13.38, 12.61], [-4.34, 3.34, 12.6], [-7.65, -7.64, 12.69], [-3.33, 2.41, 14.58], [-4.29, -10.04, 14.71], [-3.46, 0.0, 14.71], [-10.93, -7.43, 14.84], [-7.47, -7.43, 16.7], [-7.76, -10.04, 16.83], [-0.0, 0.0, 16.83], [-6.79, 2.41, 16.96], [-7.67, 5.76, 18.81], [-3.46, 0.0, 18.94], [-4.29, -10.04, 18.94], [-6.59, -10.78, 19.07], [-6.63, 2.61, 20.92], [-3.42, -13.39, 21.06], [-4.34, 3.35, 21.06], [-7.63, -7.64, 21.19], [-3.33, 2.41, 23.04], [-4.29, -10.04, 23.17], [-3.46, 0.0, 23.17], [-10.93, -7.43, 23.3], [-7.44, -7.4, 25.16], [-4.51, 3.4, 25.16], [-12.03, -6.69, 25.3], [-6.91, 2.4, 25.44], [-7.68, 5.73, 27.34], [-3.49, -0.15, 27.06], [-4.3, -9.97, 27.28], [-6.55, -10.88, 27.27], [-6.62, 2.58, 29.38], [-6.64, -0.22, 29.82], [-7.95, -9.82, 28.84], [-7.42, -7.81, 29.86], [-9.2, -0.67, 7.81], [-9.77, -2.92, 8.91], [-5.64, -6.5, 8.92], [-3.42, -10.9, 8.47], [-4.07, -7.56, 10.37], [-8.34, -6.85, 10.22], [-6.07, -3.27, 10.48], [-8.32, -4.16, 10.67], [-3.15, -10.75, 12.47], [-5.19, -6.68, 12.61], [-9.51, -3.36, 12.6], [-9.4, -0.94, 12.69], [-8.5, -4.29, 14.58], [-6.05, -3.35, 14.71], [-8.63, -6.7, 14.71], [-4.01, -7.43, 14.84], [-9.22, -0.73, 16.7], [-9.51, -3.35, 16.83], [-5.17, -6.7, 16.83], [-3.29, -10.98, 16.96], [-4.17, -7.64, 18.81], [-8.63, -6.7, 18.94], [-6.05, -3.35, 18.94], [-8.34, -4.08, 19.07], [-3.13, -10.78, 20.92], [-5.17, -6.7, 21.06], [-9.51, -3.35, 21.06], [-9.38, -0.94, 21.19], [-8.5, -4.29, 23.04], [-6.05, -3.35, 23.17], [-8.63, -6.7, 23.17], [-4.01, -7.43, 23.3], [-9.27, -0.7, 25.21], [-9.42, -3.32, 25.33], [-5.14, -6.65, 25.27], [-3.22, -10.97, 25.36], [-4.18, -7.56, 27.28], [-8.52, -7.1, 27.57], [-6.01, -3.35, 27.35], [-8.21, -4.38, 27.44], [-3.11, -10.57, 29.28], [-0.66, 0.36, 28.9], [-9.67, -2.98, 28.64], [-9.2, -1.03, 29.75], [-11.51, -5.01, 52.67], [-4.98, -8.9, 52.54], [-10.02, -7.75, 52.3], [-4.93, 2.86, 52.41], [-9.84, -7.78, 49.18], [-3.29, -11.66, 49.17], [-4.76, 2.83, 49.18], [-3.13, 0.06, 49.05], [-4.71, 2.8, 45.93], [-10.23, -7.73, 45.8], [-5.33, -8.84, 45.8], [-3.68, -11.57, 45.66], [-5.35, -8.86, 42.62], [-5.18, 2.93, 42.48], [-3.7, -11.58, 42.48], [-8.44, 1.32, 42.35], [-3.72, -11.59, 39.3], [-5.83, -8.73, 39.17], [-10.73, -7.62, 39.17], [-5.66, 3.05, 39.03], [-10.66, -7.64, 35.91], [-4.09, -11.49, 35.87], [-5.57, 2.99, 35.81], [-3.89, 0.18, 35.75], [-5.38, 2.82, 32.69], [-8.71, 1.18, 32.3], [-3.58, 0.19, 32.53], [-4.49, -11.42, 32.51], [-10.37, -0.55, 52.67], [-3.84, -4.43, 52.54], [-8.88, -3.29, 52.3], [-7.21, -6.07, 52.41], [-8.7, -3.32, 49.18], [-2.15, -7.2, 49.17], [-7.04, -6.1, 49.18], [-5.41, -8.87, 49.05], [-6.99, -6.13, 45.93], [-9.1, -3.27, 45.8], [-4.19, -4.38, 45.8], [-2.54, -7.1, 45.66], [-4.21, -4.4, 42.62], [-7.46, -6.0, 42.48], [-2.56, -7.11, 42.48], [-10.71, -7.6, 42.35], [-2.58, -7.13, 39.3], [-4.69, -4.27, 39.17], [-9.59, -3.15, 39.17], [-7.94, -5.87, 39.03], [-9.51, -3.09, 35.93], [-3.0, -7.03, 35.75], [-7.92, -5.9, 35.81], [-6.25, -8.65, 35.74], [-7.87, -5.79, 32.69], [-10.84, -7.65, 32.03], [-6.21, -8.73, 32.53], [-3.56, -7.02, 32.22], [-9.23, 3.92, 52.67], [-2.7, 0.03, 52.54], [-7.74, 1.17, 52.3], [-6.07, -1.61, 52.41], [-7.56, 1.14, 49.18], [-1.01, -2.73, 49.17], [-5.9, -1.64, 49.18], [-4.27, -4.4, 49.05], [-5.85, -1.66, 45.93], [-7.96, 1.2, 45.8], [-3.05, 0.08, 45.8], [-1.4, -2.64, 45.66], [-3.07, 0.07, 42.62], [-6.32, -1.54, 42.48], [-1.42, -2.65, 42.48], [-9.58, -3.14, 42.35], [-1.44, -2.67, 39.3], [-3.55, 0.19, 39.17], [-8.45, 1.31, 39.17], [-6.8, -1.41, 39.03], [-8.38, 1.3, 35.91], [-1.8, -2.62, 35.82], [-6.71, -1.43, 35.77], [-5.09, -4.2, 35.7], [-6.43, -1.37, 32.49], [-10.02, -3.03, 32.39], [-5.12, -4.3, 32.48], [-2.12, -2.89, 32.28]], "relaxed_positions_A": [[-2.28, -0.67, 7.81], [-2.85, -2.92, 8.91], [-7.39, 0.19, 8.92], [-5.17, -4.2, 8.47], [-5.82, -0.86, 10.37], [-10.09, -0.15, 10.22], [-7.82, 3.42, 10.48], [-1.4, -4.16, 10.67], [-4.9, -4.05, 12.47], [-6.94, 0.01, 12.61], [-2.59, -3.36, 12.6], [-2.48, -0.94, 12.69], [-1.58, -4.29, 14.58], [-7.8, 3.35, 14.71], [-1.71, -6.7, 14.71], [-5.76, -0.73, 14.84], [-2.3, -0.73, 16.7], [-2.58, -3.35, 16.83], [-6.92, 0.0, 16.83], [-5.04, -4.29, 16.96], [-5.92, -0.94, 18.81], [-1.71, -6.7, 18.94], [-7.8, 3.35, 18.94], [-1.42, -4.08, 19.07], [-4.88, -4.08, 20.92], [-6.92, 0.0, 21.06], [-2.58, -3.35, 21.06], [-2.46, -0.94, 21.19], [-1.58, -4.29, 23.04], [-7.8, 3.35, 23.17], [-1.71, -6.7, 23.17], [-5.76, -0.73, 23.3], [-2.17, -0.87, 25.02], [-2.42, -3.51, 25.49], [-6.97, -0.01, 25.28], [-4.96, -4.25, 25.4], [-6.01, -0.96, 27.28], [-10.37, -0.06, 27.67], [-7.92, 3.27, 27.47], [-1.54, -4.04, 27.92], [-4.92, -4.05, 29.42], [-4.92, -6.8, 29.84], [-2.79, -2.84, 29.73], [-3.05, -0.48, 29.61], [-7.45, -7.36, 7.81], [-8.02, -9.61, 8.91], [-0.47, 0.19, 8.92], [-6.92, 2.49, 8.47], [-7.57, 5.83, 10.37], [-3.17, -0.15, 10.22], [-4.32, -9.97, 10.48], [-6.57, -10.86, 10.67], [-6.65, 2.64, 12.47], [-3.44, -13.38, 12.61], [-4.34, 3.34, 12.6], [-7.65, -7.64, 12.69], [-3.33, 2.41, 14.58], [-4.29, -10.04, 14.71], [-3.46, 0.0, 14.71], [-10.93, -7.43, 14.84], [-7.47, -7.43, 16.7], [-7.76, -10.04, 16.83], [0.0, 0.0, 16.83], [-6.79, 2.41, 16.96], [-7.67, 5.76, 18.81], [-3.46, 0.0, 18.94], [-4.29, -10.04, 18.94], [-6.59, -10.78, 19.07], [-6.63, 2.61, 20.92], [-3.42, -13.39, 21.06], [-4.34, 3.35, 21.06], [-7.63, -7.64, 21.19], [-3.33, 2.41, 23.04], [-4.29, -10.04, 23.17], [-3.46, 0.0, 23.17], [-10.93, -7.43, 23.3], [-7.45, -7.4, 25.16], [-4.49, 3.38, 25.21], [-12.02, -6.68, 25.31], [-6.91, 2.4, 25.44], [-7.71, 5.73, 27.35], [-3.51, -0.21, 27.06], [-4.3, -9.95, 27.29], [-6.53, -10.91, 27.3], [-6.62, 2.55, 29.35], [-6.49, -0.26, 29.89], [-7.95, -9.85, 28.84], [-7.46, -7.83, 29.85], [-9.2, -0.67, 7.81], [-9.77, -2.92, 8.91], [-5.64, -6.5, 8.92], [-3.42, -10.9, 8.47], [-4.07, -7.56, 10.37], [-8.34, -6.85, 10.22], [-6.07, -3.27, 10.48], [-8.32, -4.16, 10.67], [-3.15, -10.75, 12.47], [-5.19, -6.68, 12.61], [-9.51, -3.36, 12.6], [-9.4, -0.94, 12.69], [-8.5, -4.29, 14.58], [-6.05, -3.35, 14.71], [-8.63, -6.7, 14.71], [-4.01, -7.43, 14.84], [-9.22, -0.73, 16.7], [-9.51, -3.35, 16.83], [-5.17, -6.7, 16.83], [-3.29, -10.98, 16.96], [-4.17, -7.64, 18.81], [-8.63, -6.7, 18.94], [-6.05, -3.35, 18.94], [-8.34, -4.08, 19.07], [-3.13, -10.78, 20.92], [-5.17, -6.7, 21.06], [-9.51, -3.35, 21.06], [-9.38, -0.94, 21.19], [-8.5, -4.29, 23.04], [-6.05, -3.35, 23.17], [-8.63, -6.7, 23.17], [-4.01, -7.43, 23.3], [-9.29, -0.66, 25.22], [-9.42, -3.28, 25.32], [-5.15, -6.64, 25.28], [-3.22, -10.96, 25.37], [-4.21, -7.55, 27.3], [-8.55, -7.09, 27.57], [-6.03, -3.36, 27.37], [-8.23, -4.37, 27.42], [-3.1, -10.58, 29.27], [-0.71, 0.35, 28.92], [-9.68, -2.95, 28.61], [-9.11, -1.03, 29.72], [-11.33, -5.05, 52.56], [-4.8, -8.93, 52.43], [-9.84, -7.79, 52.19], [-4.75, 2.82, 52.29], [-9.66, -7.82, 49.07], [-3.11, -11.7, 49.06], [-4.57, 2.79, 49.06], [-2.95, 0.02, 48.94], [-4.53, 2.76, 45.81], [-10.05, -7.77, 45.68], [-5.15, -8.88, 45.68], [-3.5, -11.6, 45.55], [-5.17, -8.9, 42.5], [-5.0, 2.89, 42.37], [-3.51, -11.62, 42.37], [-8.25, 1.29, 42.23], [-3.54, -11.63, 39.19], [-5.65, -8.77, 39.05], [-10.55, -7.65, 39.05], [-5.48, 3.02, 38.92], [-10.55, -7.67, 35.84], [-4.01, -11.51, 35.78], [-5.5, 2.97, 35.77], [-3.86, 0.16, 35.68], [-5.39, 2.82, 32.66], [-8.69, 1.18, 32.26], [-3.67, 0.21, 32.54], [-4.57, -11.42, 32.44], [-10.19, -0.58, 52.56], [-3.66, -4.47, 52.43], [-8.7, -3.33, 52.19], [-7.03, -6.11, 52.29], [-8.52, -3.36, 49.07], [-1.97, -7.24, 49.06], [-6.85, -6.14, 49.06], [-5.23, -8.9, 48.94], [-6.81, -6.16, 45.81], [-8.91, -3.3, 45.68], [-4.01, -4.42, 45.68], [-2.36, -7.14, 45.55], [-4.03, -4.43, 42.5], [-7.28, -6.04, 42.37], [-2.38, -7.15, 42.37], [-10.53, -7.64, 42.23], [-2.4, -7.17, 39.19], [-4.51, -4.31, 39.05], [-9.41, -3.19, 39.05], [-7.76, -5.91, 38.92], [-9.4, -3.12, 35.87], [-2.93, -7.05, 35.71], [-7.85, -5.92, 35.76], [-6.22, -8.67, 35.67], [-7.85, -5.82, 32.65], [-10.85, -7.66, 32.07], [-6.23, -8.73, 32.54], [-3.58, -7.04, 32.24], [-9.05, 3.88, 52.56], [-2.52, -0.01, 52.43], [-7.56, 1.14, 52.19], [-5.89, -1.64, 52.29], [-7.38, 1.11, 49.07], [-0.83, -2.77, 49.06], [-5.71, -1.67, 49.06], [-4.09, -4.44, 48.94], [-5.67, -1.7, 45.81], [-7.77, 1.16, 45.68], [-2.87, 0.05, 45.68], [-1.22, -2.68, 45.55], [-2.89, 0.03, 42.5], [-6.14, -1.57, 42.37], [-1.24, -2.69, 42.37], [-9.39, -3.18, 42.23], [-1.26, -2.7, 39.19], [-3.37, 0.16, 39.05], [-8.27, 1.27, 39.05], [-6.62, -1.45, 38.92], [-8.26, 1.28, 35.85], [-1.71, -2.62, 35.75], [-6.64, -1.45, 35.74], [-5.06, -4.22, 35.63], [-6.43, -1.43, 32.49], [-10.03, -3.06, 32.35], [-5.14, -4.34, 32.5], [-2.19, -2.89, 32.3]], "largest_force_eV_per_A": 0.03}, "run_times": ["structure search with the learned potential PET-MAD and D3 (216 atoms): 409 s on 16 vCPUs (AMD EPYC).", "r²SCAN+rVV10 potentials and edges of a bulk crystal in our DFT code, 2 runs (4 to 8 atoms): 5 to 7 s each on 16 vCPUs (AMD EPYC, Intel Xeon).", "HSE06 band edges of a bulk crystal in our DFT code (8 atoms): 15 s on 16 vCPUs (AMD EPYC).", "HSE06 band edges of a bulk crystal in our DFT code (4 atoms): 37 s on 16 vCPUs (AMD EPYC).", "r²SCAN+rVV10 relaxation of a slab in our DFT code, 3 runs (84 to 216 atoms): 187 to 1,747 s each on 16 vCPUs (Intel Xeon).", "r²SCAN+rVV10 single point of a slab in our DFT code, 3 runs (84 to 216 atoms): 86 to 626 s each on 16 vCPUs (Intel Xeon)."]}